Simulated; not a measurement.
{"property": "how strain changes a point defect's energies", "host": "α-Al2O3", "formula": "Al2O3", "defect": "C on a site of O paired with Hf on a site of Al", "symbol": "C_O–Hf_Al", "method": "Plane-wave PAW DFT, in a supercell of 190 sites with one k-point away from Γ, Gaussian smearing of 0.01 eV and no symmetry, at 0 K and without vibrations, dispersion or spin–orbit coupling. Each charge starts from its own lowest site, structure and spin, which a search of many sites, rebonded shapes and random moves had found in r²SCAN and HSE06, without strain and with an older build. HSE06 relaxed the atoms to 0.005 eV/Å without strain, and to 0.01 at each strain of the series. DD-r²SCAN and r²SCAN each moved the atoms again, without strain. Each method has its own lattice and elastic constants, and its cutoff's middle is 510 eV in HSE06, 570 eV in DD-r²SCAN and 570 eV in r²SCAN. DD-r²SCAN is a dielectric-dependent global hybrid on r²SCAN, whose 32.2% of exact exchange is the inverse of r²SCAN's optical permittivity. G₀W₀ gives only the slope of the host's gap, on r²SCAN's orbitals and lattice and among 4×4×4 k-points. Each relaxed cell was searched for lower electronic states, with an open shell's net spin held. A strained one starts from the unstrained structure and magnetic order, so another form may come lower under strain. Dipoles come from the stress less the perfect supercell's, averaged over the defect's own symmetry. Charged formation energies have Kumagai and Oba's correction, with r²SCAN's static permittivity and its slope in the strain. Their dipoles take the band edge's own slope, in place of the program's estimated offset.", "known_error": "Against measurements, and as a share of their mean size, HSE06 missed the volumes of 12 dopants in Si, Ge, GaAs and diamond by 20% on average, the pressure shifts of 16 levels in Si, Ge, GaAs and InP by 19%, and the traceless dipoles of 6 defects in Si and diamond by 26%, with every clear sign right. Most of those levels' shifts are largely the band's own. No other host was checked, and so no oxide or nitride.", "definitions": "Strain and stress are positive in tension. The conventional cell's a lies along x and its b in the plane of x and y, and tensors are listed as xx, yy, zz, yz, xz and xy. The elastic dipole is minus the formation energy's slope in the strain, with the atoms' chemical potentials fixed. The relaxation volume is that energy's slope in the pressure, where 1 Å³ is 6.24 meV/GPa. It's the crystal's change of volume at a fixed number of sites. An atom's listed neighbours are only its nearest, and may leave out bonds that are over about a tenth longer. A charged defect's values depend on where its electrons go, and have the Fermi level tied to the valence band's top unless they name the conduction band. Where a strain splits either edge, dipoles and slopes take its mean, while the series takes the highest valence state and the lowest conduction one. Under biaxial strain the crystal is a film on the named plane with a free face, and under uniaxial stress a bar along the named direction with free sides, both by linear elasticity. Slopes are for the printed orientation under each equivalent plane or direction. The series takes at each sign the one that lowers the energy most, as if the defect could turn. Each charge is oriented and turned by itself, so the difference of two charges' printed slopes needn't be a level's. The values hold only for the printed form and its copies under the host's symmetry. Any form on an unlike site or along an unlike bond wasn't strained, though it can lie close in energy and have slopes of the other sign.", "notes": ["By the search it can also take the charge -3, +2, +3, +4, +5 and +7, at which it wasn't strained.", "All the methods share a supercell and k-point that needn't have the host's symmetry. Where an unpaired electron has nearly equal orbitals to choose from, that can pick one or turn the dipole."], "host_crystal": {"space_group": "R-3c", "a_b_c_Å": {"HSE06": [4.753, 4.753, 12.98], "DD-r²SCAN": [4.719, 4.719, 12.89], "r²SCAN": [4.759, 4.759, 12.996]}, "volume_per_atom_Å3": {"HSE06": 8.46, "DD-r²SCAN": 8.29, "r²SCAN": 8.5}, "bulk_modulus_GPa": {"HSE06": 258, "DD-r²SCAN": 277, "r²SCAN": 255}, "elastic_constants_in_HSE06_GPa": {"C11": 500, "C12": 166, "C13": 121, "C14": 21, "C24": -21, "C33": 503, "C44": 150, "C56": 21, "C66": 167}, "band_gap_eV": {"HSE06": 8.17, "DD-r²SCAN": 10.51, "r²SCAN": 7.15}, "gap_under_pressure_meV_per_GPa": {"HSE06": 51.3, "DD-r²SCAN": 50.2, "r²SCAN": 49.6, "G₀W₀": 56.8}, "dipole_to_add_per_unit_charge_for_the_conduction_band_in_HSE06_eV": [17.6, 17.6, 5.3, 0.0, 0.0, 0.0]}, "states": [{"charge": 1, "net_spin_μB": 0, "structure_in_HSE06": {"point_group_within_0.1_Å": "1", "in_words": "One Hf has 5 O at 1.97 to 2.19 Å, 1 C at 2.17 Å and 1 Al at 2.74 Å, and lies on a site of Al, which in the perfect crystal has 6 neighbours at a mean 1.91 Å. One C has 1 O at 1.66 Å, 3 Al at 1.97 to 2.01 Å and 1 Hf at 2.17 Å, and lies 0.46 Å from a site of O, which in the perfect crystal has 4 neighbours at a mean 1.91 Å. The host's other largest moves are O by 0.65 Å.", "nearest_atoms_Å": ["Hf 0.44 -0.54 -0.83", "C -0.44 0.54 0.83", "O -0.98 -0.28 2.17", "Al -2.00 0.86 -0.33", "O -1.28 -0.50 -1.78", "Al 0.83 -0.52 1.89", "O 1.53 0.93 -1.66", "Al 0.52 2.21 1.41", "O 1.33 -2.17 -1.68", "O -0.14 -2.02 0.52", "O 2.15 -0.57 0.55"]}, "Bader_charges_and_volumes_in_HSE06": "Hf +2.61 e and 9.6 Å³; C -1.61 e and 12.5 Å³; the perfect host's Al +2.59 e and 3.1 Å³; the perfect host's O -1.72 e and 12.0 Å³", "elastic_dipole_eV": {"HSE06": [25.9, 22.5, 23.7, 3.6, 6.6, 0.4], "DD-r²SCAN": [27.8, 24.2, 25.0, 3.9, 7.1, 0.4], "r²SCAN": [25.7, 22.5, 23.8, 3.8, 6.6, 0.4]}, "relaxation_volume_Å3": {"HSE06": 15.0, "DD-r²SCAN": 14.8, "r²SCAN": 15.0}, "relaxation_volume_with_the_Fermi_level_at_the_conduction_band_Å3": {"HSE06": 23.2, "DD-r²SCAN": 22.9, "r²SCAN": 23.0}, "slopes_of_the_formation_energy": {"meV_per_%_of_biaxial_strain": {"(0 0 1)": {"HSE06": -370, "DD-r²SCAN": -400, "r²SCAN": -369}}, "meV_per_%_of_strain_under_uniaxial_stress": {"[1 0 0]": {"HSE06": -145, "DD-r²SCAN": -157, "r²SCAN": -144}, "[0 1 0]": {"HSE06": -128, "DD-r²SCAN": -140, "r²SCAN": -129}, "[1 1 0]": {"HSE06": -116, "DD-r²SCAN": -126, "r²SCAN": -118}}}}, {"charge": 0, "net_spin_μB": 1, "structure_in_HSE06": {"point_group_within_0.04_Å": "1", "in_words": "One Hf has 5 O at 1.99 to 2.16 Å, 1 C at 2.06 Å and 2 Al at 2.75 to 2.83 Å, and lies on a site of Al, which in the perfect crystal has 6 neighbours at a mean 1.91 Å. One C has 3 Al at 1.91 to 2.00 Å and 1 Hf at 2.06 Å, and lies 0.16 Å from a site of O, which in the perfect crystal has 4 neighbours at a mean 1.91 Å. The largest moments, in μB, are 0.57 on C and 0.12 on Hf.", "nearest_atoms_Å": ["C 0.36 0.64 -0.72", "Hf -0.36 -0.64 0.72", "Al 2.11 0.67 -1.48", "Al -0.35 2.16 0.24", "O -1.18 0.90 1.68", "Al -0.27 -0.75 -2.02", "O 1.46 -0.84 1.59", "O -1.35 -2.23 1.58", "O -1.94 -0.82 -0.65", "O 0.46 -2.08 -0.66"]}, "Bader_charges_and_volumes_in_HSE06": "Hf +2.58 e and 9.5 Å³; C -2.08 e and 14.4 Å³", "elastic_dipole_eV": {"HSE06": [26.6, 25.6, 22.3, 2.7, -3.6, -0.4], "DD-r²SCAN": [28.5, 27.6, 23.8, 3.0, -3.8, -0.5], "r²SCAN": [26.2, 25.2, 21.9, 2.8, -3.5, -0.6]}, "relaxation_volume_Å3": {"HSE06": 15.4, "DD-r²SCAN": 15.4, "r²SCAN": 15.3}, "slopes_of_the_formation_energy": {"meV_per_%_of_biaxial_strain": {"(0 0 1)": {"HSE06": -415, "DD-r²SCAN": -446, "r²SCAN": -411}}, "meV_per_%_of_strain_under_uniaxial_stress": {"[1 0 0], [1 1 0]": {"HSE06": -146, "DD-r²SCAN": -158, "r²SCAN": -145}, "[0 1 0]": {"HSE06": -144, "DD-r²SCAN": -157, "r²SCAN": -145}}}}, {"charge": -1, "net_spin_μB": 0, "structure_in_HSE06": {"point_group_within_0.1_Å": "1", "in_words": "One Hf has 1 C at 1.97 Å, 5 O at 1.99 to 2.18 Å and 2 Al at 2.72 to 2.77 Å, and lies on a site of Al, which in the perfect crystal has 6 neighbours at a mean 1.91 Å. One C has 3 Al at 1.85 to 1.94 Å and 1 Hf at 1.97 Å, and lies on a site of O, which in the perfect crystal has 4 neighbours at a mean 1.91 Å.", "nearest_atoms_Å": ["C -0.34 -0.60 0.70", "Hf 0.34 0.60 -0.70", "Al -2.04 -0.66 1.45", "Al 0.36 -2.12 -0.14", "Al 0.28 0.68 2.02", "O 1.22 -0.91 -1.67", "O -1.45 0.87 -1.62", "O 1.98 0.82 0.66", "O 1.39 2.27 -1.57", "O -0.44 2.12 0.65"]}, "Bader_charges_and_volumes_in_HSE06": "Hf +2.48 e and 9.7 Å³; C -2.61 e and 15.2 Å³", "elastic_dipole_eV": {"HSE06": [33.3, 32.5, 19.3, 0.5, -2.9, -0.6], "DD-r²SCAN": [35.4, 34.6, 20.7, 0.7, -2.9, -0.8], "r²SCAN": [32.6, 32.0, 18.7, 0.5, -2.8, -0.7]}, "relaxation_volume_Å3": {"HSE06": 17.4, "DD-r²SCAN": 17.3, "r²SCAN": 17.2}, "relaxation_volume_with_the_Fermi_level_at_the_conduction_band_Å3": {"HSE06": 9.2, "DD-r²SCAN": 9.3, "r²SCAN": 9.3}, "slopes_of_the_formation_energy": {"meV_per_%_of_biaxial_strain": {"(0 0 1)": {"HSE06": -564, "DD-r²SCAN": -600, "r²SCAN": -559}}, "meV_per_%_of_strain_under_uniaxial_stress": {"[1 0 0]": {"HSE06": -202, "DD-r²SCAN": -215, "r²SCAN": -200}, "[0 1 0]": {"HSE06": -198, "DD-r²SCAN": -214, "r²SCAN": -198}, "[1 1 0]": {"HSE06": -193, "DD-r²SCAN": -206, "r²SCAN": -193}}}}], "levels": [{"transition": "(+1/0)", "above_the_valence_band_eV": {"HSE06": 2.96, "DD-r²SCAN": 3.81, "r²SCAN": 1.99}, "growth_of_its_distance_from_the_valence_band_meV_per_GPa": {"HSE06": 3, "DD-r²SCAN": 3, "r²SCAN": 2}, "growth_of_its_distance_from_the_conduction_band_meV_per_GPa": {"HSE06": 49, "DD-r²SCAN": 47, "r²SCAN": 48}}, {"transition": "(0/-1)", "above_the_valence_band_eV": {"HSE06": 4.59, "DD-r²SCAN": 5.87, "r²SCAN": 3.86}, "growth_of_its_distance_from_the_valence_band_meV_per_GPa": {"HSE06": 13, "DD-r²SCAN": 12, "r²SCAN": 12}, "growth_of_its_distance_from_the_conduction_band_meV_per_GPa": {"HSE06": 39, "DD-r²SCAN": 38, "r²SCAN": 37}}], "agreement_of_the_methods": "Each of the defect's volumes and slopes has 3 methods. Of the 19 that aren't close to zero, they agree on every sign, and their range is a median 7% of the largest size. They agree on the order of the charges' volumes.", "series_in_HSE06": {"hydrostatic_pressure": {"volume_change_%": [-1.5, 0.0, 1.5], "pressure_GPa": [3.99, 0.0, -3.74], "band_gap_eV": [8.369, 8.17, 7.973], "charge_+1": {"change_in_formation_energy_meV": [364, 0, -356], "the_same_at_the_conduction_band_meV": [563, 0, -553], "mean_distance_from_Hf_to_its_5_nearest_O_Å": [2.052, 2.06, 2.067], "mean_distance_from_C_to_its_1_nearest_O_Å": [1.654, 1.66, 1.664]}, "charge_0": {"change_in_formation_energy_meV": [376, 0, -366], "mean_distance_from_Hf_to_its_5_nearest_O_Å": [2.058, 2.065, 2.072], "mean_distance_from_C_to_its_3_nearest_Al_Å": [1.939, 1.949, 1.958]}, "charge_-1": {"change_in_formation_energy_meV": [425, 0, -416], "mean_distance_from_Hf_to_its_1_nearest_C_Å": [1.963, 1.969, 1.975], "mean_distance_from_C_to_its_3_nearest_Al_Å": [1.881, 1.89, 1.898]}, "(+1/0)_above_the_valence_band_eV": [2.971, 2.958, 2.948], "(0/-1)_above_the_valence_band_eV": [4.641, 4.592, 4.543]}, "biaxial_strain_on_(0 0 1)": {"strain_%": [-2.0, -1.0, 0.0, 1.0, 2.0], "stress_GPa": [-13.01, -6.29, 0.0, 5.88, 11.37], "volume_change_per_unit_strain": 1.52, "band_gap_eV": [8.594, 8.408, 8.17, 7.843, 7.519], "rise_of_the_valence_top_beyond_its_mean_slope_meV": [222, 88, 0, -2, -6], "charge_+1": {"change_in_formation_energy_meV": [976, 461, 0, -367, -730], "the_same_at_the_conduction_band_meV": [1400, 699, 0, -694, -1381], "mean_distance_from_Hf_to_its_5_nearest_O_Å": [2.043, 2.051, 2.06, 2.068, 2.077], "mean_distance_from_C_to_its_1_nearest_O_Å": [1.656, 1.658, 1.66, 1.659, 1.657]}, "charge_0": {"change_in_formation_energy_meV": [850, 420, 0, -409, -808], "mean_distance_from_Hf_to_its_5_nearest_O_Å": [2.048, 2.056, 2.065, 2.074, 2.083], "mean_distance_from_C_to_its_3_nearest_Al_Å": [1.929, 1.939, 1.949, 1.959, 1.97]}, "charge_-1": {"change_in_formation_energy_meV": [934, 484, 0, -557, -1097], "mean_distance_from_Hf_to_its_1_nearest_C_Å": [1.954, 1.961, 1.969, 1.977, 1.984], "mean_distance_from_C_to_its_3_nearest_Al_Å": [1.872, 1.881, 1.89, 1.899, 1.909]}, "(+1/0)_above_the_valence_band_eV": [2.832, 2.917, 2.958, 2.916, 2.88], "(0/-1)_above_the_valence_band_eV": [4.675, 4.656, 4.592, 4.445, 4.303]}, "uniaxial_stress_along_[1 0 0]_unless_another_is_named": {"strain_%": [-1.0, 0.0, 1.0], "stress_GPa": [-4.3, 0.0, 4.23], "volume_change_per_unit_strain": 0.53, "band_gap_eV": [8.242, 8.17, 8.053], "rise_of_the_valence_top_beyond_its_mean_slope_meV": [40, 0, 0], "charge_+1": {"direction": ["[1 1 0]", null, "[1 0 0]"], "change_in_formation_energy_meV": [153, 0, -142], "the_same_at_the_conduction_band_meV": [225, 0, -259], "mean_distance_from_Hf_to_its_5_nearest_O_Å": [2.058, 2.06, 2.065], "mean_distance_from_C_to_its_1_nearest_O_Å": [1.658, 1.66, 1.655]}, "charge_0": {"direction": ["[0 1 0]", null, "[1 0 0]"], "change_in_formation_energy_meV": [144, 0, -147], "mean_distance_from_Hf_to_its_5_nearest_O_Å": [2.06, 2.065, 2.067], "mean_distance_from_C_to_its_3_nearest_Al_Å": [1.943, 1.949, 1.951]}, "charge_-1": {"direction": ["[1 1 0]", null, "[1 0 0]"], "change_in_formation_energy_meV": [153, 0, -204], "mean_distance_from_Hf_to_its_1_nearest_C_Å": [1.966, 1.969, 1.974], "mean_distance_from_C_to_its_3_nearest_Al_Å": [1.886, 1.89, 1.891]}, "(+1/0)_above_the_valence_band_eV": [2.95, 2.958, 2.953], "(0/-1)_above_the_valence_band_eV": [4.6, 4.592, 4.535]}}, "run_times": ["HSE06 relaxation and search for lower states of the perfect supercell, in the DFT code (190 atoms): 35 s on one H200.", "HSE06 relaxation and search for lower states, in the DFT code, 3 runs (190 atoms): 31 to 40 s each on one H100.", "HSE06 relaxations and searches for lower states under strain of the perfect supercell, in the DFT code (190 atoms): 43 s on one H100.", "HSE06 relaxations and searches for lower states under strain of the perfect supercell, in the DFT code, 4 runs (190 atoms): 38 to 74 s each on one H200.", "HSE06 relaxations and searches for lower states under strain, in the DFT code, 3 runs (190 atoms): 173 to 206 s each on one H100.", "DD-r²SCAN relaxation and search for lower states of the perfect supercell, in the DFT code (190 atoms): 36 s on one H200.", "DD-r²SCAN relaxation and search for lower states, in the DFT code, 3 runs (190 atoms): 46 to 52 s each on one H100.", "r²SCAN relaxation and search for lower states of the perfect supercell, in the DFT code (190 atoms): 118 s on 8 vCPUs (AMD EPYC).", "r²SCAN relaxation and search for lower states, in the DFT code, 3 runs (190 atoms): 231 to 357 s each on 8 vCPUs (AMD EPYC 9755)."]}